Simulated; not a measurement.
{"reaction": "MoO2Br2 + Si(O)(OSiH3)2 → MoO2(OSiBr(OSiH3)2)Br", "site": "Si(O)(OSiH3)2 stands for a silanone, which is an Si=O. The surface is silica.", "what": "Addition across Si=O. It breaks Mo–Br, and makes Mo–O and Si–Br.", "about": "In area-selective deposition, unwanted growth often starts at a few sites or flaws of the surface that should stay bare. This is one first reaction at such a site, of a precursor, a fragment of one, an inhibitor, a co-reactant or a by-product. The second reactant is a small molecule that stands for one site of a surface, and its other groups only cap the bonds that would go on into the solid. It's free in the gas, so it lacks the solid's stiffness, crowding and neighbouring sites, and a cap that bends round and binds can set a value or a trend. Each molecule is taken as a monomer, though some dimerise, as many of Al's do. The entropies and rates are those of two free molecules, so they don't give a chance of sticking to a surface. The reaction was listed by rule, so the same pair may react faster in another way, and its molecules may never have been made. A complex may be held by a cap, and needn't be the lowest. Formulas show which atoms were joined at the start, and no multiple bonds.", "method": {"program": "PySCF 2.15.1, in Gaussian basis sets with density fitting. Elements beyond Kr have scalar-relativistic core potentials, and lighter ones no relativity.", "search": "The learned potential OrbMol-v2 searched each molecule's shapes, conformers and spins. It sought the path from random guesses with the bonds half made, and by drawing the free molecules together, and followed each saddle down on both sides. Isomers of one complex are taken to interconvert freely.", "structures": "The lowest few forms of each molecule and the lowest path's saddles were relaxed in ωB97X-D3(BJ), in def2-TZVP with def2-SVP on C and H. So were that path's intermediates, and the reactants' complex and the deepest one where the potential binds them by over 34 kJ/mol, in one whole spin. That functional also gave the harmonic vibrations (by finite differences), the dipoles, the Mayer bond orders and the Hirshfeld charges, whose free atoms are spherical, spin-restricted Hartree–Fock ones.", "energies": "Single points on those structures in def2-TZVPD, with no counterpoise correction. ωB97M-V is the main method, and each molecule has the spin that is lowest in it. Open shells are unrestricted, and so is a singlet saddle, pair's complex or molecule with a partly filled d shell, where ωB97X-D3(BJ) finds that lower. Those states were tested for stability only in that functional, from which the others start. The d⁰ molecules of Cr, Ru and Os were tested too, unless a doubt says otherwise, but are taken as open shells only where all four functionals prefer that by 8 kJ/mol or more, since exact exchange favours it. Other singlet molecules are restricted and untested. r²SCAN has no exact exchange, and usually puts barriers too low. Spin–orbit coupling is left out, but for the levels of free O, OH and halogen atoms, which are from separate first-order PBE0 runs in our DFT code.", "thermal_terms": "Ideal gases at 1 bar, of rigid rotors with unscaled harmonic vibrations, each in one conformer. The entropy of modes under about 100 cm⁻¹ is damped by Grimme's formula. All the methods share these terms.", "rates": "Transition-state theory from the free reactants over each saddle, with Eckart's tunnelling. That is in series with their meeting, as hard spheres 5 Å across, and with the products' parting, by detailed balance with such a meeting (or for a single product, with its falling apart at kT/h). They're forward rates, in the limit of high pressure, with any complex in a steady state. An error of 10 kJ/mol changes one eightfold at 300 °C. The shared entropies' error can be tenfold too, and isn't in the spread."}, "known_errors": ["Against measurements on small molecules, ωB97M-V missed three of our five marks. Its reaction enthalpies are off by 7 kJ/mol on average (8%) in 27 cases with no transition metal, which passed, and by 20 (24%) in 14 with one, which missed. Its 16 rates of abstraction are off threefold on average, which passed. Its 12 other rates are off twentyfold, and their changes between like cases by 106%, which missed. The worst are its only two of transition metals: Ti(NMe2)4 with NH3 is ten million times too slow, for no known reason, and Fe(CO)4 with H2, which changes spin, 20,000 times too fast. Its 20 activation energies are off by 7 kJ/mol (42%), which missed. In that order CCSD(T), which lacks that Ti case, is off by 6%, 16%, elevenfold, eightfold and 21%. Four more cases have no calculated rate. Nearly all the rates are of silanes and germanes, and none is of Mo, W, Ru, Rh or Ir, nor of an exchange between centres, a silylation, an addition to an oxo or a transfer of O.", "In 47 random cases with a rate, most of them small, a separate search from other random starts gave one over ten times higher in 1 (2%), by 300,000 times, and over ten times lower in 2.", "DFT refines only the potential's lowest saddle for a stage, unless that fails. ", "No site's model was checked against a measurement on a surface. So a small difference between two sites may be chance."], "molecules": {"MoO2Br2": {"spin": "singlet", "reacting_bonds": ["Mo–Br 2.38 Å, order 1.03"], "charges_e": ["Mo +0.83"], "dipole_D": 1.25, "symmetry_number": 2}, "Si(O)(OSiH3)2": {"spin": "singlet", "dipole_D": 2.97, "symmetry_number": 2}, "MoO2(OSiBr(OSiH3)2)Br": {"spin": "singlet", "reacting_bonds": ["Mo–O 1.86 Å, order 0.84", "Si–Br 2.21 Å, order 1.10"], "charges_e": ["Mo +0.92", "Si +0.54"], "dipole_D": 2.09, "symmetry_number": 1}}, "the_parted_bond_in_the_product": "Mo–Br 3.61 Å, order 0.08", "reaction_enthalpy_at_298_K_kJ_mol": {"ωB97M-V": -271.7, "PW6B95-D3(BJ)": -267.9, "PBE0-D3(BJ)": -273.0, "r²SCAN-D4": -265.5, "range": "7.5 kJ/mol, 3% of their mean size", "signs": "agree"}, "of_which_zero_point_kJ_mol": 5.6, "reaction_entropy_at_298_K_J_mol_K": -179.7, "ωB97M-V_reaction_free_energy_at_1_bar_kJ_mol": {"100 °C": -203.8, "200 °C": -184.7, "300 °C": -165.6, "400 °C": -146.7}, "paths": [{"whole_spin": "singlet", "tries": 88, "path": "The lowest found. A lower one may exist.", "stages": [{"no_barrier": "On the potential the free reactants can fall together into the product with no barrier. ωB97X-D3(BJ) single points at 24 places on that approach, from +1 to -285 kJ/mol over those molecules in their lowest spins, show none over 4 kJ/mol, though one between two of them wouldn't show, and that functional and basis tend to bind more than ωB97M-V does."}], "lowest_complexes_found": [{"what": "the reactants' complex", "enthalpy_over_the_free_reactants_at_298_K_kJ_mol": {"ωB97M-V": -56.3, "PW6B95-D3(BJ)": -62.3, "PBE0-D3(BJ)": -54.0, "r²SCAN-D4": -44.7, "range": "17.6 kJ/mol, 32% of their mean size", "signs": "agree"}, "entropy_at_298_K_J_mol_K": -196.2, "parting": ["Mo–Br 2.66 Å, order 0.64"], "forming": ["Mo–O 4.40 Å, order 0.00", "Si–Br 2.36 Å, order 0.74"], "other_bonds_between_the_two": ["Mo–O 2.30 Å, order 0.23", "Mo–O 2.35 Å, order 0.21"], "charge_on_the_first_reactants_atoms_e": 0.2}]}], "rates": {"no_saddle": "The methods enter only by the reaction's free energy, so their agreement says nothing of the rate's error.", "°C": [100, 200, 300, 400], "log10_rate_constant_cm3_per_molecule_and_s": {"hard spheres": [-9.6, -9.6, -9.5, -9.5]}, "ωB97M-V_log10_chance_per_collision": [0.0, 0.0, 0.0, 0.0], "ωB97M-V_limited_at_300_°C_by": "the reactants' meeting, so this is only a ceiling, and the need to line up can make the real rate far lower"}, "run_times": ["search over shapes, conformers and spins, with the learned potential OrbMol-v2, 3 runs (5 to 17 atoms): 17 to 95 s each on 4 vCPUs (AMD EPYC, Intel Xeon).", "ωB97X-D3(BJ) relaxations and vibrations, and single points in four functionals, in PySCF, 2 runs (5 to 12 atoms): 280 to 532 s each on 8 vCPUs (AMD EPYC).", "ωB97X-D3(BJ) relaxations and vibrations, and single points in four functionals, in PySCF (17 atoms): 3,888 s on 32 vCPUs (AMD EPYC).", "search for a reaction's path, with the learned potential OrbMol-v2 (17 atoms): 539 s on 16 vCPUs (AMD EPYC).", "ωB97X-D3(BJ) single points along a path, in PySCF (17 atoms): 795 s on 32 vCPUs (AMD EPYC).", "ωB97X-D3(BJ) relaxation of a complex, its vibrations, and single points in four functionals, in PySCF (17 atoms): 3,120 s on 32 vCPUs (Intel Xeon)."]}